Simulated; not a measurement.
{"material": "I4₁/a CaMoO₄(001) on R-3m Bi₂GeTe₄(0001)", "family": "junctions of semiconductors and insulators", "design": {"substrate": "Bi2GeTe4", "film": "CaMoO4", "fit": 1}, "method": "One abrupt interface between two stoichiometric slabs in vacuum, at 0 K, with the film strained to the substrate. Indices are on the axes of each space group's standard setting. Each crystal was relaxed beforehand in r²SCAN+rVV10 in VASP. The learned potential PET-MAD ranked its faces and endings, and with D3 chose the arrangement, and but for magnetic metals and some other magnets set the film's thinning and inner displacements and each slab's far face, which DFT holds as they are. r²SCAN+rVV10 in our DFT code (PAW, 480 eV, dipole correction) relaxed up to 6 Å on each side of the interface, and the same atoms of each slab alone, for up to three pairs of endings. The values are those of the pair with the highest work of separation less the cost of its two cuts, which is the potential's less what the bare slabs gain in DFT. Band edges are those of the unstrained bulk crystals in HSE06, plus any spin–orbit shift, lined up by the atoms' potentials in each slab's middle, and followed to the interface along any field there. The spin–orbit shifts of Bi₂GeTe₄ are HSE06's own, on that build. They're how far the whole zone's edges move, against the mean potential, when the coupling is turned on. The spin–orbit shifts of CaMoO₄ are from r²SCAN in VASP.", "check_against_measurements": {"summary": "The valence offsets were compared with published measurements on 103 pairs, whatever face was measured, and the conduction offsets on 40, many of them derived from measured gaps. They were 0.91 and 0.93 eV off (root mean square). Half of the valence offsets were within 0.38 eV, but 19 missed by over 1 eV, and the worst by 3.9 eV. Sorted afterwards, those with a face that is said to be made neutral by a partly filled plane, or with a warning of a field, did no better than predicting no change, and those with a gap of over 6 eV were about 1.2 eV off. The work and the dipole are unchecked. About a fifth of the library was added after this comparison: most of its magnets, ordered alloys and semimetals, every crystal of over 24 atoms, and those with Pr, Nd or a noble gas.", "properties": {"valence offset": {"bar": "missed, with a mean error in a change of 0.92 eV, against a bar of 0.35 and 1.76 for predicting no change", "least_change_taken_as_resolved": "0.95 eV"}, "conduction offset": {"bar": "missed, with a mean error in a change of 0.70 eV, against a bar of 0.35 and 1.42 for predicting no change", "least_change_taken_as_resolved": "0.95 eV"}}}, "known_limit": "Our DFT code often warns that a k-mesh, which is shifted off Γ, lacks the crystal's symmetry. For 107 bulk crystals with that warning, the HSE06 gaps were within 0.1 eV of VASP's. Its effect on the slabs is untested.", "warnings": ["Nothing tests how far the two crystals would react in time, or whether this interface could be grown. Other faces, endings or oxygen contents can give very different values."], "caution": "Some of these results are doubtful; see the notes after them.", "substrate": {"formula": "Bi2GeTe4", "space_group": "R-3m", "lattice_lengths_A": [4.333, 4.333, 42.277], "face": "(0001)", "cells_in_the_ending": 1, "outer_planes_before_relaxing": "Te, Bi at 1.7 Å", "on_the_relaxed_bare_face": "each element's outermost atom lies at a depth of 0.0 Å for Te, 1.7 Å for Bi and 5.5 Å for Ge", "hse06_gap_eV": 0.11, "r2scan_rvv10_gap_without_spin_orbit_coupling_eV": 0.88, "spin_orbit_coupling_included": true, "bare_ionisation_energy_eV": 5.12, "bare_electron_affinity_eV": 5.01}, "film": {"formula": "CaMoO4", "space_group": "I4_1/a", "lattice_lengths_A": [5.209, 5.209, 11.305], "face": "(001)", "cells_in_the_ending": 1, "outer_planes_before_relaxing": "O₂, CaMo at 1.0 Å, O₂ at 1.9 Å, O₂ at 2.8 Å", "on_the_relaxed_bare_face": "each element's outermost atom lies at a depth of 0.0 Å for O, 1.0 Å for Mo and 1.0 Å for Ca", "note": "The lattice lengths are the unstrained crystal's, and the bare levels the strained film's.", "hse06_gap_eV": 4.82, "r2scan_rvv10_gap_without_spin_orbit_coupling_eV": 3.75, "spin_orbit_coupling_included": true, "bare_ionisation_energy_eV": 8.48, "bare_electron_affinity_eV": 3.66}, "fit": "3 cells of CaMoO₄(001) on 5 of Bi₂GeTe₄(0001), with [110] along [10-10], in 81.3 Å² and 196 atoms; the film is strained by +1.9% and −2.0% in the plane and +0.2% along its normal", "values": {"valence_offset_eV": -3.11, "conduction_offset_eV": 1.6, "work_of_separation_J_per_m2": 0.27, "shortest_distance_across_A": 3.18, "interface_dipole_eV": 0.26, "alignment": "straddling (type I), with the lower conduction edge in Bi₂GeTe₄ and the higher valence edge in Bi₂GeTe₄"}, "standard_errors": {}, "definitions": {"valence_offset_eV": "The film's valence edge less the substrate's.", "conduction_offset_eV": "The film's conduction edge less the substrate's.", "work_of_separation_J_per_m2": "The energy to part the interface into two relaxed slabs, with the film still strained.", "shortest_distance_across_A": "The shortest distance between an atom of the substrate and one of the film.", "interface_dipole_eV": "How far joining raises the film's levels against the substrate's, from where a common vacuum level puts them."}, "search": ["the learned potential PET-MAD, with D3's dispersion, relaxed 32 placings, and has a work of separation of 0.27 J/m² for this one", "Bi₂GeTe₄ ends, before relaxing and in one cell of its face, in Te, Bi at 1.7 Å", "CaMoO₄ ends, before relaxing and in one cell of its face, in O₂, CaMo at 1.0 Å, O₂ at 1.9 Å, O₂ at 2.8 Å"], "other_endings": [], "bonding": "shortest distance across 3.18 Å (O–Te, the film's atom first); contacts within 1.17 times their covalent radii and 0.7 Å of both atoms' shortest: none", "structure": {"cell_A": [[0.0, 7.504, 0.0], [-10.831, -3.752, 0.0], [0.0, 0.0, 60.48]], "symbols": "Te Bi Te Ge Te Bi Te Te Bi Te Ge Te Bi Te Te Bi Te Ge Te Bi Te Te Bi Te Ge Te Bi Te Te Bi Te Ge Te Bi Te Te Bi Te Ge Te Bi Te Te Bi Te Ge Te Bi Te Te Bi Te Ge Te Bi Te Te Bi Te Ge Te Bi Te Te Bi Te Ge Te Bi Te O O Ca Mo O O O O Ca Mo O O O O Ca Mo O O O O Ca Mo O O O O Ca Mo O O O O Ca Mo O O O O Ca Mo O O O O Ca Mo O O O O Ca Mo O O O O Ca Mo O O O O Ca Mo O O O O Ca Mo O O O O Ca Mo O O O O Ca Mo O O O O Ca Mo O O O O Ca Mo O O O O Ca Mo O O O O Ca Mo O O O O Ca Mo O O O O Ca Mo O O O O Ca Mo O O", "substrate_atoms": 70, "positions_from_the_learned_potential_A": [[-6.5, 1.25, 6.94], [-10.83, 3.75, 8.68], [-8.66, 2.5, 10.79], [-6.5, 1.25, 12.43], [-10.83, 3.75, 14.08], [-8.67, 2.5, 16.17], [-6.5, 1.25, 17.91], [-6.5, 3.75, 21.03], [-8.67, 2.5, 22.78], [-6.5, 1.25, 24.87], [-8.67, -0.0, 26.52], [-8.69, 2.51, 28.15], [-6.5, 1.24, 30.2], [-8.59, 0.01, 31.99], [-2.16, 1.25, 6.94], [-6.49, 3.75, 8.68], [-4.33, 2.5, 10.79], [-2.17, 1.25, 12.43], [-6.5, 3.75, 14.08], [-4.33, 2.5, 16.17], [-2.17, 1.25, 17.91], [-2.17, 3.75, 21.03], [-4.33, 2.5, 22.78], [-2.17, 1.25, 24.87], [-4.33, -0.0, 26.52], [-4.3, 2.5, 28.13], [-2.18, 1.27, 30.32], [-4.41, -0.01, 31.98], [-4.33, 5.0, 6.94], [-8.66, 0.0, 8.68], [-6.5, -1.25, 10.79], [-4.33, 5.0, 12.43], [-8.67, -0.0, 14.08], [-6.5, -1.25, 16.17], [-4.33, 5.0, 17.91], [-4.33, -0.0, 21.03], [-6.5, -1.25, 22.78], [-4.33, 5.0, 24.87], [-6.5, 3.75, 26.52], [-6.5, -1.29, 28.13], [-4.32, 5.03, 30.23], [-6.5, 3.74, 31.85], [-8.66, -2.5, 6.94], [-2.16, 3.75, 8.68], [-10.83, -1.25, 10.79], [-8.67, -2.5, 12.43], [-2.17, 3.75, 14.08], [-10.83, -1.25, 16.17], [-8.67, -2.5, 17.91], [-8.67, -0.0, 21.03], [-10.83, -1.25, 22.78], [-8.67, -2.5, 24.87], [0.0, 0.0, 26.52], [-0.03, 2.52, 28.16], [-8.68, -2.48, 30.24], [-10.82, -3.72, 32.04], [-10.83, 1.25, 6.94], [-4.33, 0.0, 8.68], [-2.16, 6.26, 10.79], [-10.83, 1.25, 12.43], [-4.33, -0.0, 14.08], [-2.17, 6.25, 16.17], [-10.83, 1.25, 17.91], [-0.0, 7.5, 21.03], [-2.17, 6.25, 22.78], [-10.83, 1.25, 24.87], [-2.17, 3.75, 26.52], [-2.14, 6.26, 28.16], [-10.81, 1.27, 30.33], [-2.18, 3.77, 32.04], [-0.74, -0.16, 53.54], [-5.11, 0.2, 53.54], [-2.92, 0.02, 52.51], [-2.92, 3.77, 52.55], [-2.67, 2.21, 51.66], [-3.17, 5.34, 51.67], [-1.4, -0.33, 50.73], [-4.44, 0.38, 50.73], [-4.72, 5.65, 49.79], [-1.11, 5.65, 49.83], [-3.3, 2.22, 48.83], [-2.52, 5.32, 48.83], [-4.32, -0.33, 47.9], [-1.5, 0.37, 47.9], [-2.91, 3.77, 46.94], [-2.91, 0.02, 46.89], [-2.6, 6.04, 45.95], [-3.23, 1.51, 45.95], [-5.03, -0.37, 45.09], [-0.8, 0.41, 45.09], [-1.11, 5.65, 44.1], [-4.72, 5.65, 44.15], [-3.31, 6.0, 43.14], [-2.52, 1.54, 43.14], [-0.71, 7.17, 42.24], [-5.11, 0.37, 42.24], [-2.91, 0.02, 41.28], [-2.91, 3.77, 41.23], [-2.6, 2.29, 40.29], [-3.23, 5.26, 40.29], [-1.42, -0.37, 39.41], [-4.41, 0.42, 39.4], [-4.72, 5.66, 38.44], [-1.11, 5.65, 38.47], [-3.28, 2.18, 37.47], [-2.55, 5.37, 37.47], [-4.43, -0.29, 36.52], [-1.39, 0.35, 36.57], [-2.9, 3.79, 35.68], [-2.9, 0.06, 35.64], [-2.64, 6.14, 34.64], [-3.11, 1.51, 34.66], [-7.96, -0.16, 53.54], [-1.49, 3.95, 53.54], [-10.14, 0.02, 52.51], [-10.14, 3.77, 52.55], [-9.89, 2.21, 51.66], [-10.39, -2.17, 51.67], [-8.62, -0.33, 50.73], [-0.83, 4.13, 50.73], [-1.11, 1.9, 49.79], [-8.33, -1.85, 49.83], [-10.52, 2.22, 48.83], [-9.75, -2.18, 48.83], [-0.71, 3.42, 47.9], [-8.72, 0.37, 47.9], [-10.13, 3.77, 46.94], [-10.14, 0.02, 46.89], [-9.82, -1.46, 45.95], [-10.45, 1.51, 45.95], [-1.42, 3.39, 45.09], [-8.02, 0.41, 45.09], [-8.33, -1.85, 44.1], [-1.11, 1.9, 44.15], [-10.53, -1.5, 43.14], [-9.74, 1.54, 43.14], [-7.93, -0.33, 42.24], [-1.5, 4.12, 42.24], [-10.13, 0.02, 41.28], [-10.14, 3.77, 41.23], [-9.82, 2.29, 40.29], [-10.45, -2.24, 40.29], [-8.64, -0.37, 39.4], [-0.8, 4.17, 39.41], [-1.11, 1.9, 38.45], [-8.33, -1.86, 38.47], [-10.5, 2.18, 37.47], [-9.77, -2.14, 37.47], [-0.82, 3.45, 36.57], [-8.62, 0.33, 36.52], [-10.15, 3.74, 35.68], [-10.15, -0.01, 35.64], [-9.95, -1.45, 34.66], [-10.41, 1.41, 34.65], [-4.35, 3.59, 53.54], [-8.72, 3.95, 53.54], [-6.53, 3.77, 52.51], [-6.53, 0.02, 52.55], [-6.28, -1.54, 51.66], [-6.78, 1.58, 51.67], [-5.01, 3.42, 50.73], [-8.05, 4.13, 50.73], [-8.33, 1.9, 49.79], [-4.72, 1.9, 49.83], [-6.91, -1.53, 48.83], [-6.13, 1.57, 48.83], [-7.93, 3.42, 47.9], [-5.11, 4.12, 47.9], [-6.52, 0.02, 46.94], [-6.52, 3.77, 46.89], [-6.21, 2.29, 45.95], [-6.84, -2.24, 45.95], [-8.64, 3.39, 45.09], [-4.41, 4.16, 45.09], [-4.72, 1.9, 44.1], [-8.33, 1.9, 44.15], [-6.92, 2.25, 43.14], [-6.13, 5.3, 43.14], [-4.32, 3.42, 42.24], [-8.72, 4.12, 42.24], [-6.52, 3.77, 41.28], [-6.52, 0.02, 41.23], [-6.21, -1.46, 40.29], [-6.84, 1.51, 40.29], [-5.03, 3.38, 39.41], [-8.02, 4.17, 39.4], [-8.33, 1.89, 38.44], [-4.72, 1.9, 38.47], [-6.88, -1.57, 37.47], [-6.17, 1.61, 37.47], [-8.05, 3.46, 36.56], [-5.0, 4.09, 36.56], [-6.53, 0.02, 35.68], [-6.52, 3.78, 35.67], [-6.29, 2.34, 34.68], [-6.75, -2.3, 34.67]], "relaxed_positions_A": [[-6.5, 1.25, 6.94], [-10.83, 3.75, 8.68], [-8.66, 2.5, 10.79], [-6.5, 1.25, 12.43], [-10.83, 3.75, 14.08], [-8.67, 2.5, 16.17], [-6.5, 1.25, 17.91], [-6.5, 3.75, 21.03], [-8.67, 2.5, 22.78], [-6.5, 1.25, 24.87], [-8.67, 0.0, 26.52], [-8.7, 2.51, 28.17], [-6.5, 1.26, 30.2], [-8.59, 0.03, 31.99], [-2.16, 1.25, 6.94], [-6.49, 3.75, 8.68], [-4.33, 2.5, 10.79], [-2.17, 1.25, 12.43], [-6.5, 3.75, 14.08], [-4.33, 2.5, 16.17], [-2.17, 1.25, 17.91], [-2.17, 3.75, 21.03], [-4.33, 2.5, 22.78], [-2.17, 1.25, 24.87], [-4.33, 0.0, 26.52], [-4.3, 2.5, 28.16], [-2.19, 1.29, 30.31], [-4.41, 0.0, 31.98], [-4.33, 5.0, 6.94], [-8.66, 0.0, 8.68], [-6.5, -1.25, 10.79], [-4.33, 5.0, 12.43], [-8.67, 0.0, 14.08], [-6.5, -1.25, 16.17], [-4.33, 5.0, 17.91], [-4.33, 0.0, 21.03], [-6.5, -1.25, 22.78], [-4.33, 5.0, 24.87], [-6.5, 3.75, 26.52], [-6.5, -1.27, 28.15], [-4.34, 5.04, 30.23], [-6.5, 3.75, 31.88], [-8.66, -2.5, 6.94], [-2.16, 3.75, 8.68], [-10.83, -1.25, 10.79], [-8.67, -2.5, 12.43], [-2.17, 3.75, 14.08], [-10.83, -1.25, 16.17], [-8.67, -2.5, 17.91], [-8.67, 0.0, 21.03], [-10.83, -1.25, 22.78], [-8.67, -2.5, 24.87], [0.0, 0.0, 26.52], [-0.03, 2.53, 28.19], [-8.66, -2.47, 30.25], [-10.82, -3.71, 32.04], [-10.83, 1.25, 6.94], [-4.33, 0.0, 8.68], [-2.16, 6.26, 10.79], [-10.83, 1.25, 12.43], [-4.33, 0.0, 14.08], [-2.17, 6.25, 16.17], [-10.83, 1.25, 17.91], [0.0, 7.5, 21.03], [-2.17, 6.25, 22.78], [-10.83, 1.25, 24.87], [-2.17, 3.75, 26.52], [-2.14, 6.28, 28.19], [-10.82, 1.29, 30.32], [-2.19, 3.79, 32.04], [-0.74, -0.16, 53.53], [-5.11, 0.2, 53.52], [-2.92, 0.02, 52.5], [-2.92, 3.77, 52.53], [-2.67, 2.21, 51.65], [-3.17, 5.33, 51.65], [-1.4, -0.33, 50.72], [-4.44, 0.38, 50.72], [-4.72, 5.65, 49.78], [-1.11, 5.65, 49.82], [-3.3, 2.22, 48.81], [-2.52, 5.32, 48.81], [-4.32, -0.33, 47.89], [-1.5, 0.37, 47.89], [-2.91, 3.77, 46.93], [-2.92, 0.02, 46.88], [-2.6, 6.04, 45.94], [-3.23, 1.51, 45.94], [-5.03, -0.37, 45.08], [-0.8, 0.41, 45.08], [-1.11, 5.65, 44.09], [-4.72, 5.65, 44.14], [-3.31, 6.0, 43.13], [-2.52, 1.54, 43.13], [-0.71, 7.17, 42.23], [-5.11, 0.37, 42.23], [-2.91, 0.02, 41.27], [-2.92, 3.77, 41.22], [-2.6, 2.29, 40.28], [-3.23, 5.26, 40.28], [-1.41, -0.38, 39.42], [-4.42, 0.42, 39.41], [-4.71, 5.66, 38.42], [-1.11, 5.65, 38.47], [-3.27, 2.18, 37.48], [-2.55, 5.37, 37.48], [-4.44, -0.28, 36.57], [-1.38, 0.34, 36.59], [-2.9, 3.79, 35.66], [-2.9, 0.05, 35.67], [-2.66, 6.14, 34.67], [-3.12, 1.49, 34.7], [-7.96, -0.16, 53.53], [-1.5, 3.95, 53.52], [-10.14, 0.02, 52.5], [-10.15, 3.77, 52.53], [-9.89, 2.21, 51.65], [-10.4, -2.17, 51.65], [-8.62, -0.33, 50.72], [-0.83, 4.13, 50.72], [-1.11, 1.9, 49.78], [-8.33, -1.85, 49.82], [-10.53, 2.22, 48.81], [-9.75, -2.19, 48.81], [-0.71, 3.42, 47.89], [-8.72, 0.37, 47.89], [-10.14, 3.77, 46.93], [-10.14, 0.02, 46.88], [-9.82, -1.47, 45.94], [-10.45, 1.51, 45.94], [-1.42, 3.38, 45.08], [-8.02, 0.41, 45.08], [-8.33, -1.86, 44.09], [-1.11, 1.9, 44.14], [-10.53, -1.51, 43.13], [-9.74, 1.54, 43.13], [-7.94, -0.33, 42.23], [-1.5, 4.12, 42.23], [-10.14, 0.02, 41.27], [-10.14, 3.77, 41.22], [-9.82, 2.29, 40.28], [-10.45, -2.24, 40.28], [-8.63, -0.38, 39.41], [-0.81, 4.17, 39.42], [-1.11, 1.9, 38.43], [-8.33, -1.86, 38.47], [-10.5, 2.17, 37.48], [-9.77, -2.13, 37.48], [-0.83, 3.46, 36.59], [-8.61, 0.32, 36.57], [-10.15, 3.76, 35.66], [-10.15, -0.01, 35.67], [-9.93, -1.45, 34.7], [-10.39, 1.41, 34.68], [-4.35, 3.59, 53.53], [-8.72, 3.95, 53.52], [-6.53, 3.77, 52.5], [-6.53, 0.02, 52.53], [-6.28, -1.54, 51.65], [-6.78, 1.58, 51.65], [-5.01, 3.42, 50.72], [-8.05, 4.13, 50.72], [-8.33, 1.9, 49.78], [-4.72, 1.9, 49.82], [-6.91, -1.53, 48.81], [-6.14, 1.57, 48.81], [-7.94, 3.42, 47.89], [-5.11, 4.12, 47.89], [-6.52, 0.02, 46.93], [-6.53, 3.77, 46.88], [-6.21, 2.29, 45.94], [-6.84, -2.24, 45.94], [-8.64, 3.38, 45.08], [-4.41, 4.16, 45.08], [-4.72, 1.9, 44.09], [-8.33, 1.9, 44.14], [-6.92, 2.25, 43.13], [-6.13, 5.3, 43.13], [-4.32, 3.42, 42.23], [-8.72, 4.12, 42.23], [-6.52, 3.77, 41.27], [-6.53, 0.02, 41.22], [-6.21, -1.47, 40.28], [-6.84, 1.51, 40.28], [-5.02, 3.38, 39.42], [-8.03, 4.17, 39.42], [-8.34, 1.89, 38.42], [-4.72, 1.9, 38.47], [-6.88, -1.58, 37.48], [-6.17, 1.62, 37.48], [-8.06, 3.46, 36.6], [-4.99, 4.08, 36.6], [-6.52, 0.02, 35.67], [-6.52, 3.77, 35.72], [-6.3, 2.35, 34.72], [-6.75, -2.31, 34.72]], "largest_force_eV_per_A": 0.038}, "notes_on_the_results": {"warnings": ["Spin–orbit coupling may close or invert Bi₂GeTe₄'s gap, so its edges may be out by a few tenths of an eV.", "The comparison with measurements had no search of the whole zone, and took every spin–orbit shift from r²SCAN, so it doesn't test how the edges of Bi₂GeTe₄ are found here."]}, "run_times": ["structure search with the learned potential PET-MAD and D3 (196 atoms): 333 s on 16 vCPUs (Intel Xeon).", "r²SCAN+rVV10 potentials and edges of a bulk crystal in our DFT code, 2 runs (7 to 12 atoms): 6 to 7 s each on 16 vCPUs (AMD EPYC).", "HSE06 band edges of a bulk crystal in our DFT code, 2 runs (7 to 12 atoms): 10 to 14 s each on 16 vCPUs (AMD EPYC).", "r²SCAN+rVV10 relaxation of a slab in our DFT code, 3 runs (70 to 196 atoms): 37 to 773 s each on 16 vCPUs (AMD EPYC).", "r²SCAN+rVV10 single point of a slab in our DFT code, 3 runs (70 to 196 atoms): 69 to 392 s each on 16 vCPUs (AMD EPYC).", "HSE06 band edges of Bi₂GeTe₄, at listed points and over the zone, in our DFT code (7 atoms): 21 s on 16 vCPUs (Intel Xeon).", "HSE06 band edges of Bi₂GeTe₄ over the zone, without and with spin–orbit coupling, each started from r²SCAN, in our DFT code (7 atoms): 93 s on 16 vCPUs (Intel Xeon).", "HSE06 band edges of CaMoO₄, at listed points and over the zone, in our DFT code (12 atoms): 20 s on 16 vCPUs (AMD EPYC)."]}